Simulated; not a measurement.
{"formula": "PdV2S5", "space_group": "C2/m", "property": "orbital make-up of the electronic states", "method": {"name": "r²SCAN, with Löwdin's projections of the states", "program": "our DFT code", "known_error": "In our tests on 61 crystals, our DFT code and VASP agreed within 0.05 eV on a centre and 1 point on a share nine times in ten, but another choice of orbitals often changes a share by 10 to 60% of itself, and typically moves a centre by 0.1 eV, or by 0.3 for an early metal's d and 0.7 for a metal's p."}, "notes": ["Our DFT code projects the states on free atoms' orbitals, made orthogonal by Löwdin's method, and our own script averages over energy, so counts and shares are approximate.", "A shell's centre is the mean energy of the middle 80% of its filled states, over all its element's atoms, and its marks are the means around their 10% and 90% points. Its count includes its share of the bonds, so a formally empty shell has one too.", "Energies are from the Fermi level, and states are counted down to −12 eV, or −17 for V 3d and S 3p. A shell may have gaps between its marks, so its centre is a mean and needn't be a level. Weight in a distant band can pull a mark far out, and the centre too.", "Densities of states are of both spins, and are converged to about 5%, except beside narrow peaks and in dips. Those at the Fermi level are averaged over about 0.1 eV, so beside a steep edge they take in its tail.", "The rest of the states lies in shells that aren't named, such as most elements' outer s, or in no orbital, as between the atoms. Most metals' empty p shells aren't projected on, so their neighbours' counts and shares take in part of that weight.", "The remaining notes are on the crystal's structure and ground state.", "Without a U, r²SCAN can turn an insulating sulfide or selenide with moments into a metal, as r²SCAN did GaV₄S₈ in our tests, though most such metals had no gap in HSE06 either.", "r²SCAN can give a metal moments that are too large, or that the real one lacks, and can choose the wrong order."], "caution": "The crystal's structure or ground state is in some doubt; see the notes after the results.", "values": {"filled_shells": {"Pd 4d": {"electrons_per_atom": 8.9, "centre_eV": -3.16, "lower_mark_eV": -5.4, "upper_mark_eV": -1.4}, "V 3d": {"electrons_per_atom": 3.8, "centre_eV": -2.66, "lower_mark_eV": -7.0, "upper_mark_eV": -0.4}, "S 3p": {"electrons_per_atom": 4.4, "centre_eV": -3.59, "lower_mark_eV": -6.1, "upper_mark_eV": -1.3}}, "states_at_the_fermi_level_per_eV_per_atom": 0.19, "mean_states_per_eV_per_atom_in_ranges_from_the_fermi_level": {"−1.5 to 0 eV": 0.5, "−0.3 to 0 eV": 0.33, "0 to 0.3 eV": 0.17, "0 to 1.5 eV": 0.47}, "shares_at_the_fermi_level_percent": {"V 3d": 58, "S 3p": 26, "Pd 4d": 10, "the rest": 5}, "states_at_the_fermi_level_per_eV_per_atom_of_its_element": {"Pd 4d": 0.15, "V 3d": 0.45, "S 3p": 0.08}}, "structure": {"cell": {"a": 12.271, "b": 3.138, "c": 15.633, "beta": 110.76}, "sites": [["Pd", "2a", 0, 0, 0], ["Pd", "2c", 0, 0, 0.5], ["V", "4i", 0.1418, 0, 0.3761], ["V", "4i", 0.4334, 0, 0.8166], ["S", "4i", 0.0802, 0, 0.8855], ["S", "4i", 0.1686, 0, 0.1292], ["S", "4i", 0.2636, 0, 0.6862], ["S", "4i", 0.3508, 0, 0.5001], ["S", "4i", 0.5064, 0, 0.6961]], "relaxed_in": "r²SCAN", "starting_structure": "a guess, made by putting other elements into another crystal's structure, and relaxing or resizing it with learned potentials"}, "ground_state": {"method": "r²SCAN", "program": "our DFT code", "energy_above_hull_meV_per_atom": 74, "magnetic_order": "antiferromagnetic", "kind_of_order_is_decided_in_this_method": false}, "notes_on_the_results": {"notes": ["Within 1.5 eV of the Fermi level the density of states, per eV and atom and averaged over about 0.1 eV, is highest (1.16) at the lower end of that range. Within 1.5 eV of the Fermi level it is lowest (0.15) at +0.10 eV.", "The remaining notes are on the crystal's structure and ground state.", "The magnetic order is undecided, since the lowest states are too close to rank with confidence."]}, "run_times": {"this_property": ["Our DFT code, r²SCAN single point with density of states (32 atoms, 432 k-points, 1,452-point k-mesh for the density of states, spin-polarised): 16 min on 16 vCPUs (Intel Xeon)."]}}